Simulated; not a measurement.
{"formula": "BaEuAl4O8", "space_group": "Imm2", "property": "effective masses", "method": {"name": "r²SCAN without spin–orbit coupling or phonons, as the bare bands' conductivity masses, averaged over each edge's carriers at 300 K", "program": "The DFT code and BoltzTraP2 26.3.1", "known_error": "We have no test on magnets or on bands as narrow as its holes', whose masses depend strongly on the functional, and whose real carriers often hop as small polarons."}, "notes": ["A carrier's mass is the harmonic mean over directions.", "The distance to the next band is the least at one k-point, among the states within 0.1 eV of the edge.", "A density-of-states mass is that of one band with both spins which would hold as many carriers.", "Spin–orbit coupling on its heavy atoms can change the masses markedly.", "The moments are held in their order, which a real crystal may have lost at 300 K. Another order, even of nearly the same energy, can halve or double a heavy mass.", "Values are capped at 50 mₑ. A heavier mass is only rough, and the interpolation's noise can make it far too light.", "r²SCAN puts europium's filled 4f states too high, so the holes here may be theirs where a real crystal's aren't.", "Coordinates of k are in the reciprocal axes of the conventional cell.", "The remaining notes are on the crystal's structure and ground state.", "r²SCAN can make the volume of a compound of divalent Eu 5% too small.", "r²SCAN puts europium's filled 4f states too high, so the real gap may be much wider than r²SCAN's.", "r²SCAN can choose the wrong magnetic order, or give one to a crystal that really has none."], "caution": "Some of these results are doubtful; see the notes after them.", "structure": {"cell": {"a": 8.332, "b": 9.11, "c": 5.08}, "sites": [["Ba", "2a", 0, 0, 0], ["Eu", "2b", 0, 0.5, 0.4479], ["Al", "8e", 0.2032, 0.3332, 0.9665], ["O", "4c", 0.2122, 0, 0.5741], ["O", "4d", 0, 0.3292, 0.0529], ["O", "8e", 0.2165, 0.3228, 0.6211]], "relaxed_in": "r²SCAN", "starting_structure": "a guess, made by putting other elements into another crystal's structure, and relaxing or resizing it with learned potentials"}, "values": {"electron_mass_mₑ": 0.48, "electron_masses_by_direction_mₑ": {"along b": 0.46, "along c": 0.47, "along a": 0.51}, "electron_density_of_states_mass_mₑ": 0.35, "effective_density_of_conduction_states_at_300_K_per_cm3": 5.1e+18, "conduction_bottom_at": "Γ", "distance_to_the_next_conduction_band_of_its_spin_eV": 1.85, "distance_to_the_conduction_bottom_of_the_other_spin_eV": 0.04, "hole_mass_mₑ": "over 50", "hole_masses_by_direction_mₑ": {"along c": "over 50", "along a": "over 50", "along b": "over 50"}, "hole_density_of_states_mass_mₑ": "over 50", "valence_top_at": "zone-boundary point k = (0.5, 0, 0.5)", "distance_to_the_next_valence_band_of_its_spin_eV": 0.0, "distance_to_the_valence_top_of_the_other_spin_eV": "over 3"}, "ground_state": {"method": "r²SCAN", "program": "dft", "energy_above_hull_meV_per_atom": 0, "magnetic_order": "ferromagnetic", "kind_of_order_is_decided_in_this_method": false}, "notes_on_the_results": {"notes": ["The valence band comes within 0.02 eV of its top at Γ too.", "Holes, whose edge lies at the zone-boundary point k = (0.5, 0, 0.5): 960 mₑ along c, 3300 along a and 3900 along b, with a harmonic mean of 1900. Their band comes within 0.02 eV of that edge at Γ, where the gap counts as direct. Their density-of-states mass, that of one band with both spins which would hold as many carriers as all their valleys do, is 54 mₑ. At the edge's own wavevector, the next band of its spin lies 0.01 eV lower. Among the states within 0.1 eV of the edge, that vertical distance falls to zero. The other spin's edge lies about 4.86 eV lower.", "The gap of these bands, 0.31 eV, is well under HSE06's, 2.26, so their edges may be other states than the real ones, or have other shapes.", "The remaining notes are on the crystal's structure and ground state.", "The magnetic order is undecided, since the lowest states are too close to rank with confidence."]}, "run_times": {"this_property": ["r²SCAN single point with band energies, 7 runs (14 atoms, 256 k-points, spin-polarised): from 14 s (bands at 4 k-points) to 74 s (bands at 320 k-points) on 16 vCPUs (Intel Xeon), summing to 4.6 min.", "BoltzTraP2, band interpolation and Boltzmann transport (14 atoms, 9 bands, 181 irreducible k-points): 24 s on 4 vCPUs (AMD EPYC).", "Together these used 75 vCPU-minutes."]}}